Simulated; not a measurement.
{"formula": "LaIr2Al10", "space_group": "Cmcm", "property": "orbital make-up of the electronic states", "method": {"name": "r²SCAN, with Löwdin's projections of the states", "program": "our DFT code", "known_error": "In our tests on 61 crystals, our DFT code and VASP agreed within 0.05 eV on a centre and 1 point on a share nine times in ten, but another choice of orbitals often changes a share by 10 to 60% of itself, and typically moves a centre by 0.1 eV, or by 0.3 for an early metal's d and 0.7 for a metal's p."}, "notes": ["Our DFT code projects the states on free atoms' orbitals, made orthogonal by Löwdin's method, and our own script averages over energy, so counts and shares are approximate.", "A shell's centre is the mean energy of the middle 80% of its filled states, over all its element's atoms, and its marks are the means around their 10% and 90% points. Its count includes its share of the bonds, so a formally empty shell has one too.", "Energies are from the Fermi level, and states are counted down to −12 eV, or −17 for La 5d and Al 3p. A shell may have gaps between its marks, so its centre is a mean and needn't be a level. Weight in a distant band can pull a mark far out, and the centre too.", "Densities of states are of both spins, and are converged to about 5%, except beside narrow peaks and in dips. Those at the Fermi level are averaged over about 0.1 eV, so beside a steep edge they take in its tail.", "The rest of the states lies in shells that aren't named, such as most elements' outer s, or in no orbital, as between the atoms. Most metals' empty p shells aren't projected on, so their neighbours' counts and shares take in part of that weight.", "The d shell of La is wide enough to take in part of the neighbours' states, so its weight in the filled states and at the Fermi level can be too high.", "The f shell of La is empty in the free atom, so its count is mixed in from other states, and its weight in the filled states and at the Fermi level depends much on the projection.", "These states are calculated without spin–orbit coupling, which would split Ir 5d."], "structure": {"cell": {"a": 9.056, "b": 10.329, "c": 9.162}, "sites": [["La", "4c", 0, 0.1246, 0.25], ["Ir", "8d", 0.25, 0.25, 0], ["Al", "8e", 0.2226, 0, 0], ["Al", "8f", 0, 0.1602, 0.6041], ["Al", "8f", 0, 0.3803, 0.054], ["Al", "8g", 0.1456, 0.628, 0.25], ["Al", "8g", 0.2294, 0.3691, 0.25]], "relaxed_in": "r²SCAN", "starting_structure": "a guess, made by putting other elements into another crystal's structure, and relaxing or resizing it with learned potentials"}, "values": {"filled_shells": {"La 5d": {"electrons_per_atom": 2.6, "centre_eV": -3.14, "lower_mark_eV": -7.1, "upper_mark_eV": -0.7}, "La 4f": {"electrons_per_atom": 0.2, "centre_eV": -2.03, "lower_mark_eV": -5.3, "upper_mark_eV": -0.3}, "Ir 5d": {"electrons_per_atom": 8.2, "centre_eV": -4.04, "lower_mark_eV": -6.1, "upper_mark_eV": -2.0}, "Al 3p": {"electrons_per_atom": 2.1, "centre_eV": -4.51, "lower_mark_eV": -8.8, "upper_mark_eV": -1.3}}, "states_at_the_fermi_level_per_eV_per_atom": 0.32, "mean_states_per_eV_per_atom_in_ranges_from_the_fermi_level": {"−1.5 to 0 eV": 0.25, "−0.3 to 0 eV": 0.21, "0 to 0.3 eV": 0.33, "0 to 1.5 eV": 0.46}, "shares_at_the_fermi_level_percent": {"Al 3p": 44, "La 5d": 16, "Ir 5d": 13, "La 4f": 3, "the rest": 25}, "states_at_the_fermi_level_per_eV_per_atom_of_its_element": {"La 5d": 0.64, "La 4f": 0.11, "Ir 5d": 0.27, "Al 3p": 0.18}}, "ground_state": {"method": "r²SCAN", "program": "our DFT code", "energy_above_hull_meV_per_atom": 0, "magnetic_order": "none"}, "notes_on_the_results": {"notes": ["Within 1.5 eV of the Fermi level the density of states, per eV and atom and averaged over about 0.1 eV, is highest (0.62) at +1.05 eV. Within 1.5 eV of the Fermi level it is lowest (0.16) at −0.40 eV."]}, "run_times": {"this_property": ["Our DFT code, r²SCAN single point with density of states (26 atoms, 100 k-points, 700-point k-mesh for the density of states): 42 s on 16 vCPUs (AMD EPYC)."]}}